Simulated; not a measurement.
{"formula": "Sc2AgS", "space_group": "Cmcm", "property": "orbital make-up of the electronic states", "method": {"name": "r²SCAN, with Löwdin's projections of the states", "program": "our DFT code", "known_error": "In our tests on 61 crystals, our DFT code and VASP agreed within 0.05 eV on a centre and 1 point on a share nine times in ten, but another choice of orbitals often changes a share by 10 to 60% of itself, and typically moves a centre by 0.1 eV, or by 0.3 for an early metal's d and 0.7 for a metal's p."}, "notes": ["Our DFT code projects the states on free atoms' orbitals, made orthogonal by Löwdin's method, and our own script averages over energy, so counts and shares are approximate.", "A shell's centre is the mean energy of the middle 80% of its filled states, over all its element's atoms, and its marks are the means around their 10% and 90% points. Its count includes its share of the bonds, so a formally empty shell has one too.", "Energies are from the Fermi level, and states are counted down to −12 eV, or −17 for Sc 3d and S 3p. A shell may have gaps between its marks, so its centre is a mean and needn't be a level. Weight in a distant band can pull a mark far out, and the centre too.", "Densities of states are of both spins, and are converged to about 5%, except beside narrow peaks and in dips. Those at the Fermi level are averaged over about 0.1 eV, so beside a steep edge they take in its tail.", "The rest of the states lies in shells that aren't named, such as most elements' outer s, or in no orbital, as between the atoms. Most metals' empty p shells aren't projected on, so their neighbours' counts and shares take in part of that weight.", "The d shell of Sc is wide enough to take in part of the neighbours' states, so its weight in the filled states and at the Fermi level can be too high."], "structure": {"cell": {"a": 3.692, "b": 21.669, "c": 3.863}, "sites": [["Sc", "4c", 0, 0.0768, 0.25], ["Sc", "4c", 0, 0.3119, 0.25], ["Ag", "4c", 0, 0.4551, 0.25], ["S", "4c", 0, 0.1938, 0.25]], "relaxed_in": "r²SCAN", "starting_structure": "a guess, made by putting other elements into a known structure and scaling its cell"}, "values": {"filled_shells": {"Sc 3d": {"electrons_per_atom": 1.9, "centre_eV": -2.48, "lower_mark_eV": -7.0, "upper_mark_eV": -0.3}, "Ag 4d": {"electrons_per_atom": 9.7, "centre_eV": -5.64, "lower_mark_eV": -6.4, "upper_mark_eV": -4.8}, "S 3p": {"electrons_per_atom": 4.8, "centre_eV": -5.38, "lower_mark_eV": -6.6, "upper_mark_eV": -4.3}}, "states_at_the_fermi_level_per_eV_per_atom": 0.51, "mean_states_per_eV_per_atom_in_ranges_from_the_fermi_level": {"−1.5 to 0 eV": 0.47, "−0.3 to 0 eV": 0.49, "0 to 0.3 eV": 0.57, "0 to 1.5 eV": 0.93}, "shares_at_the_fermi_level_percent": {"Sc 3d": 74, "Ag 4d": 3, "S 3p": 2, "the rest": 21}, "states_at_the_fermi_level_per_eV_per_atom_of_its_element": {"Sc 3d": 0.76, "Ag 4d": 0.052, "S 3p": 0.045}}, "ground_state": {"method": "r²SCAN", "program": "our DFT code", "energy_above_hull_meV_per_atom": 45, "magnetic_order": "none"}, "notes_on_the_results": {"notes": ["Within 1.5 eV of the Fermi level the density of states, per eV and atom and averaged over about 0.1 eV, is highest (1.16) at the upper end of that range. Within 1.5 eV of the Fermi level it is lowest (0.12) at −1.45 eV."]}, "run_times": {"this_property": ["Our DFT code, r²SCAN single point with density of states (8 atoms, 900 k-points, 5,508-point k-mesh for the density of states): 43 s on 16 vCPUs (AMD EPYC)."]}}